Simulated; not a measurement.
{"series": "Local modes of C_Si–Cl_i in silicon, by charge", "what_changes": "the charge", "about": "These values are gathered from the members' own records, and the series may have further members that aren't given here. A pair of members is compared in the methods that have both. The methods disagree on it if two put it in opposite orders, each by more than any stated margin, and it's otherwise too close to tell if one is within that margin. Signs are counted likewise. A percentage is null where the mean size is within the margin. Agreement between methods doesn't show that they're right.", "quantities": [{"quantity": "the harmonic wavenumber of the highest local vibrational mode of the defect's light atoms and their neighbours, in cm⁻¹", "methods_and_checks": ["Plane-wave PAW DFT in VASP, by finite displacements, in cells of 64 to 224 sites. Each method relaxes the defect itself, on one fixed lattice. A mode counts as local only outside the host's phonon bands, so a defect with none may still vibrate faster than one whose mode lies in a gap between them. Another method's value is for the mode that is highest in r²SCAN, though it may not be that method's own highest. It's r²SCAN's value times their ratio, which may be from a smaller cell or fewer k-points. A small v is a vacancy. For modes of heavier atoms, r²SCAN passed a check against 45 measured lines in semiconductors, with none in an oxide. It found no mode for one. Its harmonic values of the rest were 2.0% off on average and 9% at worst, and its changes between defects in one host were 8% off, with the right sign in 269 of the 270 that were over 3%. HSE06 was about 2% off, and PBEsol and RPBE 3 to 4% too low."], "members": [{"member": "-1", "note": "In r²SCAN it lies 40% above the host's phonon bands. The light atom with the largest share is C (80%), which is nearest to Si at 1.90 Å and Si at 1.90 Å.", "r²SCAN": 725.0, "HSE06": 739.0, "PBEsol": 717.0, "RPBE": 708.0}, {"member": "+1", "note": "In r²SCAN it lies 29% above the host's phonon bands. The light atom with the largest share is C (79%), which is nearest to Si at 1.93 Å and Si at 2.01 Å.", "r²SCAN": 670.0, "HSE06": 685.0, "PBEsol": 660.0, "RPBE": 658.0}], "agreement": {"margin": 10.0, "all methods": {"on_each_member's_sign": {"agree": 2, "disagree": 0}, "on_each_pair's_order": {"agree": 1, "disagree": 0}}, "HSE06 against r²SCAN": {"on_each_member's_sign": {"agree": 2, "disagree": 0}, "on_each_pair's_order": {"agree": 1, "disagree": 0}, "mean_difference": 14.5, "mean_absolute_difference_as_percent_of_the_mean_size": 2.1, "mean_absolute_difference_in_changes_between_members_as_percent_of_their_mean_size": 1.8}, "PBEsol against r²SCAN": {"on_each_member's_sign": {"agree": 2, "disagree": 0}, "on_each_pair's_order": {"agree": 1, "disagree": 0}, "mean_difference": -9.0, "mean_absolute_difference_as_percent_of_the_mean_size": 1.3, "mean_absolute_difference_in_changes_between_members_as_percent_of_their_mean_size": 3.6}, "RPBE against r²SCAN": {"on_each_member's_sign": {"agree": 2, "disagree": 0}, "on_each_pair's_order": {"agree": 1, "disagree": 0}, "mean_difference": -14.5, "mean_absolute_difference_as_percent_of_the_mean_size": 2.1, "mean_absolute_difference_in_changes_between_members_as_percent_of_their_mean_size": 9.1}}}]}